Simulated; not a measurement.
{"material": "P-3m1 SrMg₂Bi₂(10-11) on Pnma Li₃PO₄(100)", "family": "junctions of semiconductors and insulators", "design": {"substrate": "Li3PO4", "film": "SrMg2Bi2", "fit": 1}, "method": "One abrupt interface between two stoichiometric slabs in vacuum, at 0 K, with the film strained to the substrate. Indices are on the axes of each space group's standard setting. Each crystal was relaxed beforehand in r²SCAN+rVV10 in VASP. The learned potential PET-MAD ranked its faces and endings, and with D3 chose the arrangement, and but for magnetic metals and some other magnets set the film's thinning and inner displacements and each slab's far face, which DFT holds as they are. r²SCAN+rVV10 in our DFT code (PAW, 480 eV, dipole correction) relaxed up to 6 Å on each side of the interface, and the same atoms of each slab alone, for up to three pairs of endings. The values are those of the pair with the highest work of separation less the cost of its two cuts, which is the potential's less what the bare slabs gain in DFT. Band edges are those of the unstrained bulk crystals in HSE06, plus any spin–orbit shift, lined up by the atoms' potentials in each slab's middle, and followed to the interface along any field there. The spin–orbit shifts of SrMg₂Bi₂ are HSE06's own, on that build. They're how far the whole zone's edges move, against the mean potential, when the coupling is turned on.", "check_against_measurements": {"summary": "The valence offsets were compared with published measurements on 103 pairs, whatever face was measured, and the conduction offsets on 40, many of them derived from measured gaps. They were 0.91 and 0.93 eV off (root mean square). Half of the valence offsets were within 0.38 eV, but 19 missed by over 1 eV, and the worst by 3.9 eV. Sorted afterwards, those with a face that is said to be made neutral by a partly filled plane, or with a warning of a field, did no better than predicting no change, and those with a gap of over 6 eV were about 1.2 eV off. The work and the dipole are unchecked. About a fifth of the library was added after this comparison: most of its magnets, ordered alloys and semimetals, every crystal of over 24 atoms, and those with Pr, Nd or a noble gas.", "properties": {"valence offset": {"bar": "missed, with a mean error in a change of 0.92 eV, against a bar of 0.35 and 1.76 for predicting no change", "least_change_taken_as_resolved": "0.95 eV"}, "conduction offset": {"bar": "missed, with a mean error in a change of 0.70 eV, against a bar of 0.35 and 1.42 for predicting no change", "least_change_taken_as_resolved": "0.95 eV"}}}, "warnings": ["Only those faces of Li₃PO₄ that have small cells were tried, so it may have one of lower energy.", "Nothing tests how far the two crystals would react in time, or whether this interface could be grown. Other faces, endings or oxygen contents can give very different values."], "caution": "Some of these results are doubtful; see the notes after them.", "substrate": {"formula": "Li3PO4", "space_group": "Pnma", "lattice_lengths_A": [10.405, 6.064, 4.876], "face": "(100)", "cells_in_the_ending": 1, "outer_planes_before_relaxing": "Li₂O₂, LiPO at 0.8 Å, O at 1.2 Å, LiO at 2.4 Å", "on_the_relaxed_bare_face": "each element's outermost atom lies at a depth of 0.0 Å for O, 0.1 Å for Li and 0.7 Å for P", "hse06_gap_eV": 7.96, "r2scan_rvv10_gap_without_spin_orbit_coupling_eV": 6.7, "spin_orbit_coupling_included": false, "bare_ionisation_energy_eV": 7.4, "bare_electron_affinity_eV": -0.57}, "film": {"formula": "SrMg2Bi2", "space_group": "P-3m1", "lattice_lengths_A": [4.796, 4.796, 7.939], "face": "(10-11)", "cells_in_the_ending": 1, "outer_planes_before_relaxing": "Mg, SrBi at 0.9 Å, Bi at 1.4 Å, Mg at 2.1 Å", "on_the_relaxed_bare_face": "each element's outermost atom lies at a depth of 0.0 Å for Mg, 0.2 Å for Bi and 0.7 Å for Sr", "note": "The lattice lengths are the unstrained crystal's, and the bare levels the strained film's.", "hse06_gap_eV": 0.48, "r2scan_rvv10_gap_without_spin_orbit_coupling_eV": 1.14, "spin_orbit_coupling_included": true, "bare_ionisation_energy_eV": 3.4, "bare_electron_affinity_eV": 2.92}, "fit": "2 cells of SrMg₂Bi₂(10-11) on 3 of Li₃PO₄(100), with [1-210] along [001], in 88.7 Å² and 252 atoms; the film is strained by +1.7% and +1.5% in the plane and −0.6% along its normal", "values": {"valence_offset_eV": 5.0, "conduction_offset_eV": -2.48, "work_of_separation_J_per_m2": 0.55, "shortest_distance_across_A": 2.04, "interface_dipole_eV": 1.0, "alignment": "straddling (type I), with the lower conduction edge in SrMg₂Bi₂ and the higher valence edge in SrMg₂Bi₂"}, "standard_errors": {}, "definitions": {"valence_offset_eV": "The film's valence edge less the substrate's.", "conduction_offset_eV": "The film's conduction edge less the substrate's.", "work_of_separation_J_per_m2": "The energy to part the interface into two relaxed slabs, with the film still strained.", "shortest_distance_across_A": "The shortest distance between an atom of the substrate and one of the film.", "interface_dipole_eV": "How far joining raises the film's levels against the substrate's, from where a common vacuum level puts them."}, "search": ["the learned potential PET-MAD, with D3's dispersion, relaxed 32 placings, and has a work of separation of 0.72 J/m² for this one", "Li₃PO₄ ends, before relaxing and in one cell of its face, in Li₂O₂, LiPO at 0.8 Å, O at 1.2 Å, LiO at 2.4 Å", "SrMg₂Bi₂ ends, before relaxing and in one cell of its face, in Mg, SrBi at 0.9 Å, Bi at 1.4 Å, Mg at 2.1 Å"], "other_endings": [], "bonding": "shortest distance across 2.04 Å (Mg–O, the film's atom first); contacts within 1.17 times their covalent radii and 0.7 Å of both atoms' shortest: Mg–O 2.3 per nm² at 2.04–2.09 Å, Sr–O 1.1 per nm² at 2.66 Å, Mg–Li 1.1 per nm² at 2.74 Å, Bi–Li 6.8 per nm² at 3.03–3.19 Å, Sr–Li 2.3 per nm² at 3.26–3.72 Å", "structure": {"cell_A": [[4.876, 0.0, 0.0], [0.0, 18.191, 0.0], [0.0, 0.0, 53.76]], "symbols": "Li Li O O O P Li O O Li P O O O Li Li Li Li O O O P Li O O Li P O O O Li Li Li Li O O O P Li O O Li P O O O Li Li Li Li O O O P Li O O Li P O O O Li Li Li Li O O O P Li O O Li P O O O Li Li Li Li O O O P Li O O Li P O O O Li Li Li Li O O O P Li O O Li P O O O Li Li Li Li O O O P Li O O Li P O O O Li Li Li Li O O O P Li O O Li P O O O Li Li Li Li O O O P Li O O Li P O O O Li Li Li Li O O O P Li O O Li P O O O Li Li Li Li O O O P Li O O Li P O O O Li Li Mg Bi Sr Bi Mg Mg Bi Sr Bi Mg Mg Bi Sr Bi Mg Mg Bi Sr Bi Mg Mg Bi Sr Bi Mg Mg Bi Sr Bi Mg Mg Bi Sr Bi Mg Mg Bi Sr Bi Mg Mg Bi Sr Bi Mg Mg Bi Sr Bi Mg Mg Bi Sr Bi Mg Mg Bi Sr Bi Mg", "substrate_atoms": 192, "positions_from_the_learned_potential_A": [[4.0, 0.06, 6.65], [4.0, 2.98, 6.65], [1.0, 0.24, 6.57], [1.0, 2.79, 6.57], [3.06, 1.52, 7.27], [1.5, 1.52, 7.27], [1.05, 4.55, 7.37], [3.85, 4.55, 7.65], [1.02, 1.51, 8.75], [3.88, 1.52, 9.02], [3.36, 4.55, 9.12], [1.82, 4.55, 9.14], [3.87, 5.81, 9.84], [3.88, 3.29, 9.84], [0.96, 6.06, 9.9], [0.96, 3.03, 9.9], [3.39, 0.01, 11.67], [3.39, 3.02, 11.67], [1.43, 0.26, 11.74], [1.43, 2.78, 11.74], [4.26, 1.52, 12.46], [0.93, 1.52, 12.47], [1.45, 4.55, 12.59], [3.44, 4.55, 12.85], [1.43, 1.52, 13.93], [3.43, 1.52, 14.18], [3.95, 4.55, 14.3], [0.62, 4.55, 14.32], [3.44, 5.81, 15.04], [3.44, 3.29, 15.04], [1.48, 6.06, 15.1], [1.48, 3.04, 15.1], [3.92, 0.01, 16.88], [3.92, 3.02, 16.88], [1.0, 0.26, 16.94], [1.0, 2.78, 16.94], [3.05, 1.52, 17.66], [1.51, 1.52, 17.68], [0.99, 4.55, 17.79], [3.87, 4.55, 18.05], [1.01, 1.52, 19.13], [3.89, 1.52, 19.39], [3.36, 4.55, 19.51], [1.82, 4.55, 19.52], [3.87, 5.81, 20.24], [3.87, 3.29, 20.24], [0.95, 6.06, 20.3], [0.95, 3.04, 20.3], [3.45, 0.01, 22.05], [3.41, 3.03, 22.05], [1.5, 0.26, 22.15], [1.47, 2.78, 22.18], [4.3, 1.5, 22.84], [0.96, 1.5, 22.89], [1.41, 4.56, 22.93], [3.41, 4.61, 23.18], [1.44, 1.48, 24.36], [3.48, 1.51, 24.53], [3.88, 4.5, 24.63], [0.54, 4.58, 24.68], [3.26, 5.72, 25.44], [3.43, 3.2, 25.27], [1.28, 6.1, 25.34], [1.52, 3.09, 25.46], [4.0, 6.12, 6.65], [4.0, 9.04, 6.65], [1.0, 6.31, 6.57], [1.0, 8.85, 6.57], [3.06, 7.58, 7.27], [1.5, 7.58, 7.27], [1.05, 10.61, 7.37], [3.85, 10.61, 7.65], [1.02, 7.58, 8.75], [3.88, 7.58, 9.02], [3.36, 10.61, 9.12], [1.82, 10.61, 9.14], [3.87, 11.87, 9.84], [3.88, 9.35, 9.84], [0.96, 12.12, 9.9], [0.96, 9.1, 9.9], [3.39, 6.07, 11.67], [3.39, 9.09, 11.67], [1.43, 6.32, 11.74], [1.43, 8.84, 11.74], [4.26, 7.58, 12.46], [0.93, 7.58, 12.47], [1.45, 10.61, 12.59], [3.44, 10.61, 12.85], [1.43, 7.58, 13.93], [3.43, 7.58, 14.18], [3.95, 10.61, 14.3], [0.62, 10.61, 14.32], [3.44, 11.87, 15.04], [3.44, 9.35, 15.04], [1.48, 12.12, 15.1], [1.48, 9.1, 15.1], [3.92, 6.07, 16.88], [3.92, 9.09, 16.88], [1.0, 6.32, 16.94], [1.0, 8.84, 16.94], [3.05, 7.58, 17.66], [1.51, 7.58, 17.68], [0.99, 10.61, 17.79], [3.87, 10.61, 18.05], [1.01, 7.58, 19.13], [3.89, 7.58, 19.39], [3.36, 10.61, 19.51], [1.82, 10.61, 19.52], [3.87, 11.87, 20.24], [3.87, 9.35, 20.24], [0.95, 12.12, 20.3], [0.95, 9.1, 20.3], [3.34, 6.11, 22.02], [3.32, 9.09, 22.05], [1.37, 6.34, 22.12], [1.35, 8.87, 22.14], [4.18, 7.59, 22.87], [0.84, 7.6, 22.83], [1.34, 10.62, 23.02], [3.33, 10.56, 23.28], [1.36, 7.59, 24.29], [3.32, 7.6, 24.6], [3.76, 10.61, 24.75], [0.43, 10.6, 24.81], [3.21, 11.85, 25.45], [3.21, 9.37, 25.53], [1.31, 12.17, 25.54], [1.26, 9.04, 25.41], [4.0, 12.18, 6.65], [4.0, 15.1, 6.65], [1.0, 12.37, 6.57], [1.0, 14.91, 6.57], [3.06, 13.64, 7.27], [1.5, 13.64, 7.27], [1.05, 16.67, 7.37], [3.85, 16.68, 7.65], [1.02, 13.64, 8.75], [3.88, 13.64, 9.02], [3.36, 16.68, 9.12], [1.82, 16.67, 9.14], [3.87, 17.94, 9.84], [3.88, 15.42, 9.84], [0.96, 18.19, 9.9], [0.96, 15.16, 9.9], [3.39, 12.14, 11.67], [3.39, 15.15, 11.67], [1.43, 12.38, 11.74], [1.43, 14.9, 11.74], [4.26, 13.64, 12.46], [0.93, 13.64, 12.47], [1.45, 16.67, 12.59], [3.44, 16.67, 12.85], [1.43, 13.64, 13.93], [3.43, 13.64, 14.18], [3.95, 16.67, 14.3], [0.62, 16.67, 14.32], [3.44, 17.93, 15.04], [3.44, 15.42, 15.04], [1.48, 18.18, 15.1], [1.48, 15.17, 15.1], [3.92, 12.14, 16.88], [3.92, 15.15, 16.88], [1.0, 12.38, 16.94], [1.0, 14.9, 16.94], [3.05, 13.64, 17.66], [1.51, 13.64, 17.68], [0.99, 16.67, 17.79], [3.87, 16.67, 18.05], [1.01, 13.64, 19.13], [3.89, 13.64, 19.39], [3.36, 16.67, 19.51], [1.82, 16.67, 19.52], [3.87, 17.93, 20.24], [3.87, 15.42, 20.24], [0.95, 18.18, 20.3], [0.95, 15.17, 20.3], [3.38, 12.11, 22.08], [3.44, 15.12, 22.06], [1.44, 12.38, 22.2], [1.45, 14.9, 22.15], [4.27, 13.63, 22.9], [0.94, 13.65, 22.9], [1.57, 16.68, 22.88], [3.56, 16.66, 23.27], [1.44, 13.7, 24.36], [3.44, 13.56, 24.6], [4.18, 16.71, 24.67], [0.84, 16.7, 24.6], [3.72, 17.97, 25.42], [3.76, 15.41, 25.44], [1.77, 18.11, 25.43], [1.77, 15.27, 25.38], [0.02, 5.45, 47.19], [2.46, 3.96, 46.97], [0.02, 1.49, 46.54], [0.02, 8.18, 46.4], [2.46, 6.75, 45.53], [2.45, 3.59, 44.05], [0.01, 2.06, 43.23], [0.01, 8.67, 42.94], [2.45, 6.21, 42.65], [0.01, 4.69, 41.89], [0.01, 1.6, 40.33], [0.01, 9.18, 39.56], [2.45, 6.71, 39.28], [0.01, 4.25, 38.99], [2.45, 2.74, 38.23], [0.01, 8.74, 36.67], [2.45, 7.22, 35.9], [0.01, 4.76, 35.62], [2.45, 2.3, 35.33], [2.45, 9.88, 34.57], [2.45, 6.78, 33.01], [0.01, 5.27, 32.24], [2.41, 2.8, 31.91], [2.55, 9.43, 31.62], [0.15, 7.91, 30.86], [0.12, 4.67, 29.42], [2.37, 3.22, 28.52], [2.9, 9.95, 28.02], [0.51, 7.41, 27.99], [3.0, 5.84, 27.44], [2.46, 14.55, 47.19], [0.02, 13.06, 46.97], [2.46, 10.58, 46.54], [2.46, 17.28, 46.4], [0.02, 15.84, 45.53], [0.01, 12.69, 44.05], [2.45, 11.16, 43.23], [2.45, 17.76, 42.94], [0.01, 15.3, 42.65], [2.45, 13.79, 41.89], [2.45, 10.69, 40.33], [2.45, 0.08, 39.56], [0.01, 15.81, 39.28], [2.45, 13.35, 38.99], [0.01, 11.83, 38.23], [2.45, 17.83, 36.67], [0.01, 16.32, 35.9], [2.45, 13.86, 35.62], [0.01, 11.39, 35.33], [0.01, 0.78, 34.57], [0.01, 15.88, 33.01], [2.45, 14.37, 32.24], [0.06, 11.89, 31.85], [4.78, 0.35, 31.67], [2.32, 17.02, 30.99], [2.38, 13.84, 29.41], [0.08, 12.5, 28.43], [4.46, 0.73, 28.21], [1.93, 16.56, 28.17], [4.35, 15.14, 27.39]], "relaxed_positions_A": [[4.0, 0.06, 6.65], [4.0, 2.98, 6.65], [1.0, 0.24, 6.57], [1.0, 2.79, 6.57], [3.06, 1.52, 7.27], [1.5, 1.52, 7.27], [1.05, 4.55, 7.37], [3.85, 4.55, 7.65], [1.02, 1.51, 8.75], [3.88, 1.52, 9.02], [3.36, 4.55, 9.12], [1.82, 4.55, 9.14], [3.87, 5.81, 9.84], [3.88, 3.29, 9.84], [0.96, 6.06, 9.9], [0.96, 3.03, 9.9], [3.39, 0.01, 11.67], [3.39, 3.02, 11.67], [1.43, 0.26, 11.74], [1.43, 2.78, 11.74], [4.26, 1.52, 12.46], [0.93, 1.52, 12.47], [1.45, 4.55, 12.59], [3.44, 4.55, 12.85], [1.43, 1.52, 13.93], [3.43, 1.52, 14.18], [3.95, 4.55, 14.3], [0.62, 4.55, 14.32], [3.44, 5.81, 15.04], [3.44, 3.29, 15.04], [1.48, 6.06, 15.1], [1.48, 3.04, 15.1], [3.92, 0.01, 16.88], [3.92, 3.02, 16.88], [1.0, 0.26, 16.94], [1.0, 2.78, 16.94], [3.05, 1.52, 17.66], [1.51, 1.52, 17.68], [0.99, 4.55, 17.79], [3.87, 4.55, 18.05], [1.01, 1.52, 19.13], [3.89, 1.52, 19.39], [3.36, 4.55, 19.51], [1.82, 4.55, 19.52], [3.87, 5.81, 20.24], [3.87, 3.29, 20.24], [0.95, 6.06, 20.3], [0.95, 3.04, 20.3], [3.45, -0.0, 22.08], [3.41, 3.03, 22.09], [1.5, 0.25, 22.14], [1.47, 2.77, 22.17], [4.3, 1.5, 22.83], [0.97, 1.5, 22.89], [1.41, 4.56, 22.98], [3.41, 4.62, 23.2], [1.45, 1.48, 24.35], [3.51, 1.5, 24.56], [3.87, 4.51, 24.67], [0.54, 4.58, 24.71], [3.26, 5.72, 25.47], [3.42, 3.2, 25.29], [1.27, 6.11, 25.4], [1.52, 3.07, 25.53], [4.0, 6.12, 6.65], [4.0, 9.04, 6.65], [1.0, 6.31, 6.57], [1.0, 8.85, 6.57], [3.06, 7.58, 7.27], [1.5, 7.58, 7.27], [1.05, 10.61, 7.37], [3.85, 10.61, 7.65], [1.02, 7.58, 8.75], [3.88, 7.58, 9.02], [3.36, 10.61, 9.12], [1.82, 10.61, 9.14], [3.87, 11.87, 9.84], [3.88, 9.35, 9.84], [0.96, 12.12, 9.9], [0.96, 9.1, 9.9], [3.39, 6.07, 11.67], [3.39, 9.09, 11.67], [1.43, 6.32, 11.74], [1.43, 8.84, 11.74], [4.26, 7.58, 12.46], [0.93, 7.58, 12.47], [1.45, 10.61, 12.59], [3.44, 10.61, 12.85], [1.43, 7.58, 13.93], [3.43, 7.58, 14.18], [3.95, 10.61, 14.3], [0.62, 10.61, 14.32], [3.44, 11.87, 15.04], [3.44, 9.35, 15.04], [1.48, 12.12, 15.1], [1.48, 9.1, 15.1], [3.92, 6.07, 16.88], [3.92, 9.09, 16.88], [1.0, 6.32, 16.94], [1.0, 8.84, 16.94], [3.05, 7.58, 17.66], [1.51, 7.58, 17.68], [0.99, 10.61, 17.79], [3.87, 10.61, 18.05], [1.01, 7.58, 19.13], [3.89, 7.58, 19.39], [3.36, 10.61, 19.51], [1.82, 10.61, 19.52], [3.87, 11.87, 20.24], [3.87, 9.35, 20.24], [0.95, 12.12, 20.3], [0.95, 9.1, 20.3], [3.34, 6.11, 22.06], [3.33, 9.1, 22.09], [1.37, 6.34, 22.12], [1.35, 8.87, 22.13], [4.19, 7.59, 22.89], [0.85, 7.6, 22.85], [1.35, 10.61, 23.08], [3.34, 10.55, 23.3], [1.38, 7.6, 24.3], [3.35, 7.61, 24.66], [3.77, 10.62, 24.79], [0.44, 10.61, 24.82], [3.22, 11.88, 25.45], [3.22, 9.39, 25.56], [1.32, 12.18, 25.59], [1.26, 9.04, 25.48], [4.0, 12.18, 6.65], [4.0, 15.1, 6.65], [1.0, 12.37, 6.57], [1.0, 14.91, 6.57], [3.06, 13.64, 7.27], [1.5, 13.64, 7.27], [1.05, 16.67, 7.37], [3.85, 16.68, 7.65], [1.02, 13.64, 8.75], [3.88, 13.64, 9.02], [3.36, 16.68, 9.12], [1.82, 16.67, 9.14], [3.87, 17.94, 9.84], [3.88, 15.42, 9.84], [0.96, 18.19, 9.9], [0.96, 15.16, 9.9], [3.39, 12.14, 11.67], [3.39, 15.15, 11.67], [1.43, 12.38, 11.74], [1.43, 14.9, 11.74], [4.26, 13.64, 12.46], [0.93, 13.64, 12.47], [1.45, 16.67, 12.59], [3.44, 16.67, 12.85], [1.43, 13.64, 13.93], [3.43, 13.64, 14.18], [3.95, 16.67, 14.3], [0.62, 16.67, 14.32], [3.44, 17.93, 15.04], [3.44, 15.42, 15.04], [1.48, 18.18, 15.1], [1.48, 15.17, 15.1], [3.92, 12.14, 16.88], [3.92, 15.15, 16.88], [1.0, 12.38, 16.94], [1.0, 14.9, 16.94], [3.05, 13.64, 17.66], [1.51, 13.64, 17.68], [0.99, 16.67, 17.79], [3.87, 16.67, 18.05], [1.01, 13.64, 19.13], [3.89, 13.64, 19.39], [3.36, 16.67, 19.51], [1.82, 16.67, 19.52], [3.87, 17.93, 20.24], [3.87, 15.42, 20.24], [0.95, 18.18, 20.3], [0.95, 15.17, 20.3], [3.39, 12.09, 22.12], [3.44, 15.11, 22.08], [1.44, 12.37, 22.18], [1.46, 14.89, 22.13], [4.28, 13.62, 22.89], [0.95, 13.65, 22.9], [1.57, 16.67, 22.9], [3.57, 16.63, 23.26], [1.46, 13.7, 24.35], [3.48, 13.58, 24.63], [4.18, 16.69, 24.67], [0.84, 16.69, 24.6], [3.7, 17.96, 25.4], [3.76, 15.4, 25.46], [1.75, 18.11, 25.47], [1.77, 15.27, 25.41], [0.04, 5.45, 47.26], [2.48, 3.97, 47.04], [0.04, 1.49, 46.62], [0.04, 8.18, 46.47], [2.48, 6.75, 45.6], [2.47, 3.59, 44.12], [0.03, 2.06, 43.3], [0.03, 8.67, 43.01], [2.47, 6.21, 42.72], [0.03, 4.69, 41.96], [0.03, 1.6, 40.4], [0.03, 9.18, 39.63], [2.47, 6.71, 39.35], [0.03, 4.25, 39.06], [2.47, 2.74, 38.3], [0.03, 8.74, 36.74], [2.47, 7.22, 35.97], [0.03, 4.76, 35.69], [2.47, 2.3, 35.4], [2.47, 9.88, 34.64], [2.47, 6.78, 33.08], [0.03, 5.27, 32.31], [2.42, 2.81, 32.02], [2.58, 9.43, 31.67], [0.17, 7.91, 30.93], [0.15, 4.69, 29.49], [2.4, 3.22, 28.59], [2.91, 9.93, 28.14], [0.53, 7.41, 28.03], [3.02, 5.85, 27.49], [2.48, 14.55, 47.26], [0.04, 13.06, 47.04], [2.48, 10.58, 46.62], [2.48, 17.28, 46.47], [0.04, 15.84, 45.6], [0.03, 12.69, 44.12], [2.47, 11.16, 43.3], [2.47, 17.76, 43.01], [0.03, 15.3, 42.72], [2.47, 13.79, 41.96], [2.47, 10.69, 40.4], [2.47, 0.08, 39.63], [0.03, 15.81, 39.35], [2.47, 13.35, 39.06], [0.03, 11.84, 38.3], [2.47, 17.83, 36.74], [0.03, 16.32, 35.97], [2.47, 13.86, 35.69], [0.03, 11.39, 35.4], [0.03, 0.79, 34.64], [0.03, 15.88, 33.08], [2.47, 14.37, 32.31], [0.08, 11.9, 31.95], [4.8, 0.35, 31.76], [2.33, 17.02, 31.05], [2.4, 13.85, 29.47], [0.11, 12.49, 28.46], [4.54, 0.76, 28.43], [1.97, 16.58, 28.21], [4.37, 15.17, 27.44]], "largest_force_eV_per_A": 0.078}, "notes_on_the_results": {"warnings": ["The comparison with measurements had no search of the whole zone, and took every spin–orbit shift from r²SCAN, so it doesn't test how the edges of SrMg₂Bi₂ are found here."]}, "run_times": ["structure search with the learned potential PET-MAD and D3 (252 atoms): 605 s on 16 vCPUs (AMD EPYC).", "r²SCAN+rVV10 potentials and edges of a bulk crystal in our DFT code, 2 runs (5 to 32 atoms): 5 to 7 s each on 16 vCPUs (AMD EPYC).", "HSE06 band edges of a bulk crystal in our DFT code (32 atoms): 6 s on 60 vCPUs (AMD EPYC).", "HSE06 band edges of a bulk crystal in our DFT code (5 atoms): 10 s on 16 vCPUs (AMD EPYC).", "r²SCAN+rVV10 relaxation of a slab in our DFT code, 3 runs (60 to 252 atoms): 93 to 2,483 s each on 16 vCPUs (Intel Xeon).", "r²SCAN+rVV10 single point of a slab in our DFT code, 3 runs (60 to 252 atoms): 53 to 402 s each on 16 vCPUs (Intel Xeon).", "HSE06 band edges of Li₃PO₄, at listed points and over the zone, in our DFT code (32 atoms): 16 s on 16 vCPUs (AMD EPYC).", "HSE06 band edges of SrMg₂Bi₂, at listed points and over the zone, in our DFT code (5 atoms): 22 s on 16 vCPUs (Intel Xeon).", "HSE06 band edges of SrMg₂Bi₂ over the zone, without and with spin–orbit coupling, each started from r²SCAN, in our DFT code (5 atoms): 219 s on 16 vCPUs (Intel Xeon)."]}